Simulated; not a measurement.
{"material": "Pnnm PtO₂(110) on Pna2₁ ZnCl₂(010)", "family": "junctions of semiconductors and insulators", "design": {"substrate": "ZnCl2", "film": "PtO2", "fit": 1}, "method": "One abrupt interface between two stoichiometric slabs in vacuum, at 0 K, with the film strained to the substrate. Indices are on the axes of each space group's standard setting. Each crystal was relaxed beforehand in r²SCAN+rVV10 in VASP. The learned potential PET-MAD ranked its faces and endings, and with D3 chose the arrangement, and but for magnetic metals and some other magnets set the film's thinning and inner displacements and each slab's far face, which DFT holds as they are. r²SCAN+rVV10 in our DFT code (PAW, 480 eV, dipole correction) relaxed up to 6 Å on each side of the interface, and the same atoms of each slab alone, for up to three pairs of endings. The values are those of the pair with the highest work of separation less the cost of its two cuts, which is the potential's less what the bare slabs gain in DFT. Band edges are those of the unstrained bulk crystals in HSE06, plus any spin–orbit shift from r²SCAN in VASP, lined up by the atoms' potentials in each slab's middle, and followed to the interface along any field there.", "check_against_measurements": {"summary": "The valence offsets were compared with published measurements on 103 pairs, whatever face was measured, and the conduction offsets on 40, many of them derived from measured gaps. They were 0.91 and 0.93 eV off (root mean square). Half of the valence offsets were within 0.38 eV, but 19 missed by over 1 eV, and the worst by 3.9 eV. Sorted afterwards, those with a face that is said to be made neutral by a partly filled plane, or with a warning of a field, did no better than predicting no change, and those with a gap of over 6 eV were about 1.2 eV off. The work and the dipole are unchecked. About a fifth of the library was added after this comparison: most of its magnets, ordered alloys and semimetals, every crystal of over 24 atoms, and those with Pr, Nd or a noble gas.", "properties": {"valence offset": {"bar": "missed, with a mean error in a change of 0.92 eV, against a bar of 0.35 and 1.76 for predicting no change", "least_change_taken_as_resolved": "0.95 eV"}, "conduction offset": {"bar": "missed, with a mean error in a change of 0.70 eV, against a bar of 0.35 and 1.42 for predicting no change", "least_change_taken_as_resolved": "0.95 eV"}}}, "warnings": ["Nothing tests how far the two crystals would react in time, or whether this interface could be grown. Other faces, endings or oxygen contents can give very different values."], "caution": "Some of these results are doubtful; see the notes after them.", "substrate": {"formula": "ZnCl2", "space_group": "Pna2_1", "lattice_lengths_A": [6.367, 7.531, 6.056], "face": "(010)", "cells_in_the_ending": 1, "outer_planes_before_relaxing": "ZnCl₂, ZnCl₂ at 1.9 Å", "on_the_relaxed_bare_face": "each element's outermost atom lies at a depth of 0.0 Å for Cl and 0.9 Å for Zn", "hse06_gap_eV": 5.57, "r2scan_rvv10_gap_without_spin_orbit_coupling_eV": 4.61, "spin_orbit_coupling_included": true, "bare_ionisation_energy_eV": 9.13, "bare_electron_affinity_eV": 3.56}, "film": {"formula": "PtO2", "space_group": "Pnnm", "lattice_lengths_A": [4.501, 4.525, 3.154], "face": "(110)", "cells_in_the_ending": 1, "outer_planes_before_relaxing": "O, O at 0.9 Å, Pt₂ at 1.2 Å, O at 1.5 Å", "on_the_relaxed_bare_face": "each element's outermost atom lies at a depth of 0.0 Å for O and 1.2 Å for Pt", "note": "The lattice lengths are the unstrained crystal's, and the bare levels the strained film's.", "hse06_gap_eV": 2.11, "r2scan_rvv10_gap_without_spin_orbit_coupling_eV": 0.87, "spin_orbit_coupling_included": true, "bare_ionisation_energy_eV": 8.27, "bare_electron_affinity_eV": 6.16}, "fit": "2 cells of PtO₂(110) on 1 of ZnCl₂(010), with [001] along [001], in 38.6 Å² and 114 atoms; the film is strained by −0.2% and −4.0% in the plane and +2.1% along its normal", "values": {"valence_offset_eV": 1.08, "conduction_offset_eV": -2.37, "work_of_separation_J_per_m2": 1.6, "shortest_distance_across_A": 1.93, "interface_dipole_eV": 0.23, "alignment": "straddling (type I), with the lower conduction edge in PtO₂ and the higher valence edge in PtO₂"}, "standard_errors": {}, "definitions": {"valence_offset_eV": "The film's valence edge less the substrate's.", "conduction_offset_eV": "The film's conduction edge less the substrate's.", "work_of_separation_J_per_m2": "The energy to part the interface into two relaxed slabs, with the film still strained.", "shortest_distance_across_A": "The shortest distance between an atom of the substrate and one of the film.", "interface_dipole_eV": "How far joining raises the film's levels against the substrate's, from where a common vacuum level puts them."}, "search": ["the learned potential PET-MAD, with D3's dispersion, relaxed 32 placings of 2 pairs of endings, and has a work of separation of 1.43 J/m² for this one", "ZnCl₂ ends, before relaxing and in one cell of its face, in ZnCl₂, ZnCl₂ at 1.9 Å", "PtO₂ ends, before relaxing and in one cell of its face, in O, O at 0.9 Å, Pt₂ at 1.2 Å, O at 1.5 Å"], "other_endings": ["in the same DFT with ZnCl₂ ending in another arrangement of the same planes, which ranks 0.38 J/m² behind: valence offset +0.60 eV, conduction offset −2.85 eV, dipole −0.20 eV and work of separation 1.21 J/m², with a bare ionisation energy of 9.08 eV for ZnCl₂ and O–Zn nearest across (its joined cell's furthest atom, of Cl, moved 0.74 Å; less sure, for next to no gap in the joined cell and states deep in a bare slab's gap)"], "bonding": "shortest distance across 1.93 Å (O–Zn, the film's atom first); contacts within 1.17 times their covalent radii and 0.7 Å of both atoms' shortest: O–Zn 5.2 per nm² at 1.93–1.99 Å, Pt–Cl 5.2 per nm² at 2.31–2.34 Å", "structure": {"cell_A": [[6.056, 0.0, 0.0], [0.0, 6.367, 0.0], [0.0, 0.0, 53.76]], "symbols": "Zn Cl Cl Cl Cl Zn Zn Cl Cl Cl Cl Zn Zn Cl Cl Cl Cl Zn Zn Cl Cl Cl Cl Zn Zn Cl Cl Cl Cl Zn O O Pt Pt O O O O Pt Pt O O O O Pt Pt O O O O Pt Pt O O O O Pt Pt O O O O Pt Pt O O O O Pt Pt O O O O Pt Pt O O O O Pt Pt O O O O Pt Pt O O O O Pt Pt O O O O Pt Pt O O O O Pt Pt O O O O Pt Pt O O", "substrate_atoms": 30, "positions_from_the_learned_potential_A": [[2.58, 3.92, 7.63], [0.79, 3.21, 6.79], [3.71, 5.82, 7.32], [3.83, 2.72, 9.1], [0.76, 0.4, 9.18], [3.04, 0.62, 9.17], [0.0, 5.83, 11.1], [3.79, 5.94, 11.06], [0.75, 3.69, 11.12], [0.75, 0.51, 12.97], [3.77, 2.72, 12.98], [6.04, 2.64, 12.99], [3.02, 3.72, 14.87], [0.74, 3.65, 14.89], [3.78, 5.86, 14.89], [3.78, 2.67, 16.74], [0.74, 0.46, 16.75], [3.02, 0.54, 16.76], [6.04, 5.83, 18.64], [3.77, 5.9, 18.65], [0.75, 3.69, 18.66], [0.9, 0.57, 20.43], [3.88, 2.29, 20.95], [6.01, 2.65, 20.51], [3.16, 3.45, 23.08], [1.09, 3.97, 22.12], [4.15, 5.3, 22.12], [6.02, 1.34, 23.9], [2.97, 1.29, 23.9], [5.84, 5.45, 23.58], [2.96, 4.45, 46.97], [4.47, 2.22, 46.18], [2.96, 0.99, 45.75], [4.47, 4.18, 45.74], [4.47, 6.12, 45.43], [2.96, 3.84, 44.45], [2.96, 1.36, 43.73], [4.47, 5.43, 42.84], [2.96, 4.19, 42.49], [4.48, 1.01, 42.48], [4.48, 2.96, 42.12], [2.96, 0.7, 41.22], [2.96, 4.52, 40.49], [4.47, 2.25, 39.59], [2.96, 1.01, 39.23], [4.48, 4.19, 39.23], [4.48, 6.13, 38.86], [2.96, 3.86, 37.96], [2.96, 1.32, 37.23], [4.47, 5.42, 36.34], [2.96, 4.18, 35.97], [4.48, 0.99, 35.97], [4.48, 2.93, 35.61], [2.96, 0.66, 34.7], [2.96, 4.49, 33.98], [4.47, 2.22, 33.08], [2.96, 0.98, 32.71], [4.48, 4.16, 32.71], [4.48, 6.1, 32.35], [2.96, 3.83, 31.45], [2.96, 1.29, 30.72], [4.48, 5.4, 29.82], [2.96, 4.17, 29.47], [4.48, 0.98, 29.45], [4.48, 2.93, 29.13], [2.96, 0.66, 28.18], [2.96, 4.51, 27.51], [4.47, 2.29, 26.59], [2.97, 1.06, 26.19], [4.48, 4.24, 26.25], [4.49, 6.17, 25.82], [2.98, 4.13, 24.93], [5.99, 4.45, 46.97], [1.45, 2.22, 46.18], [5.99, 0.99, 45.75], [1.45, 4.18, 45.74], [1.45, 6.12, 45.43], [5.99, 3.84, 44.45], [5.99, 1.36, 43.73], [1.45, 5.43, 42.84], [5.99, 4.19, 42.49], [1.45, 1.01, 42.48], [1.45, 2.96, 42.12], [5.99, 0.7, 41.22], [5.99, 4.52, 40.49], [1.45, 2.25, 39.59], [5.99, 1.01, 39.23], [1.45, 4.19, 39.23], [1.45, 6.13, 38.86], [5.99, 3.86, 37.96], [5.99, 1.32, 37.23], [1.45, 5.42, 36.34], [5.99, 4.18, 35.97], [1.45, 0.99, 35.97], [1.45, 2.93, 35.61], [5.99, 0.66, 34.7], [5.99, 4.49, 33.98], [1.45, 2.22, 33.08], [5.99, 0.98, 32.71], [1.45, 4.16, 32.71], [1.45, 6.1, 32.35], [5.99, 3.83, 31.45], [5.99, 1.29, 30.72], [1.45, 5.4, 29.82], [5.99, 4.17, 29.47], [1.45, 0.98, 29.45], [1.45, 2.93, 29.13], [5.99, 0.66, 28.18], [6.0, 4.51, 27.51], [1.46, 2.29, 26.59], [6.0, 1.07, 26.22], [1.45, 4.23, 26.23], [1.44, 6.17, 25.82], [5.98, 4.1, 24.93]], "relaxed_positions_A": [[2.58, 3.92, 7.63], [0.79, 3.21, 6.79], [3.71, 5.82, 7.32], [3.83, 2.72, 9.1], [0.76, 0.4, 9.18], [3.04, 0.62, 9.17], [0.0, 5.83, 11.1], [3.79, 5.94, 11.06], [0.75, 3.69, 11.12], [0.75, 0.51, 12.97], [3.77, 2.72, 12.98], [6.04, 2.64, 12.99], [3.02, 3.72, 14.87], [0.74, 3.65, 14.89], [3.78, 5.86, 14.89], [3.78, 2.67, 16.74], [0.74, 0.46, 16.75], [3.02, 0.54, 16.76], [6.04, 5.83, 18.64], [3.77, 5.9, 18.65], [0.75, 3.69, 18.66], [0.9, 0.56, 20.44], [3.88, 2.27, 20.94], [6.02, 2.64, 20.5], [3.17, 3.42, 23.07], [1.1, 3.96, 22.11], [4.15, 5.28, 22.12], [6.02, 1.3, 23.89], [2.97, 1.26, 23.9], [5.86, 5.42, 23.55], [2.96, 4.49, 46.95], [4.47, 2.27, 46.17], [2.96, 1.03, 45.74], [4.47, 4.22, 45.73], [4.47, 6.16, 45.41], [2.96, 3.89, 44.44], [2.96, 1.4, 43.72], [4.47, 5.48, 42.83], [2.96, 4.24, 42.48], [4.48, 1.06, 42.47], [4.48, 3.0, 42.11], [2.96, 0.74, 41.21], [2.96, 4.56, 40.48], [4.47, 2.29, 39.58], [2.96, 1.05, 39.22], [4.48, 4.24, 39.21], [4.48, 6.18, 38.85], [2.96, 3.91, 37.95], [2.96, 1.36, 37.22], [4.47, 5.46, 36.32], [2.96, 4.22, 35.96], [4.48, 1.03, 35.96], [4.48, 2.98, 35.59], [2.96, 0.71, 34.69], [2.96, 4.53, 33.96], [4.47, 2.26, 33.07], [2.96, 1.02, 32.7], [4.48, 4.2, 32.7], [4.48, 6.15, 32.34], [2.96, 3.87, 31.43], [2.96, 1.33, 30.71], [4.48, 5.43, 29.81], [2.96, 4.2, 29.46], [4.48, 1.01, 29.45], [4.48, 2.97, 29.11], [2.96, 0.69, 28.19], [2.96, 4.52, 27.49], [4.47, 2.27, 26.58], [2.96, 1.05, 26.2], [4.47, 4.22, 26.25], [4.49, 6.16, 25.84], [2.98, 4.1, 24.93], [5.99, 4.49, 46.95], [1.45, 2.27, 46.17], [5.99, 1.03, 45.74], [1.45, 4.22, 45.73], [1.45, 6.16, 45.41], [5.99, 3.89, 44.44], [5.99, 1.4, 43.72], [1.45, 5.48, 42.83], [5.99, 4.24, 42.48], [1.45, 1.06, 42.47], [1.45, 3.0, 42.11], [5.99, 0.74, 41.21], [5.99, 4.56, 40.48], [1.45, 2.29, 39.58], [5.99, 1.05, 39.22], [1.45, 4.24, 39.21], [1.45, 6.18, 38.85], [5.99, 3.91, 37.95], [5.99, 1.36, 37.22], [1.45, 5.46, 36.32], [5.99, 4.22, 35.96], [1.45, 1.03, 35.96], [1.45, 2.98, 35.59], [5.99, 0.71, 34.69], [5.99, 4.53, 33.96], [1.45, 2.26, 33.07], [5.99, 1.02, 32.7], [1.45, 4.2, 32.7], [1.45, 6.15, 32.34], [5.99, 3.87, 31.43], [5.99, 1.33, 30.71], [1.45, 5.43, 29.81], [5.99, 4.2, 29.46], [1.45, 1.01, 29.45], [1.45, 2.96, 29.11], [5.99, 0.69, 28.19], [6.0, 4.53, 27.49], [1.46, 2.27, 26.58], [6.0, 1.05, 26.22], [1.45, 4.22, 26.23], [1.45, 6.16, 25.84], [5.97, 4.08, 24.93]], "largest_force_eV_per_A": 0.015}, "notes_on_the_results": {"warnings": ["Alone, the slab of PtO₂ has states deep in its gap, as a face that isn't fully reconstructed does. Its bare levels, the dipole and the work may therefore be far from a real surface's, and so may the line-up where the crystals hardly bond.", "The joined cell has next to no gap in r²SCAN, so the offsets depend on how the states there are filled.", "The joined cell has rearranged, moving an atom of Zn in ZnCl₂ by 3.3 Å, and another search could end elsewhere.", "The crystals have begun to react or mix, and the values include that. These atoms have lost at least half of their shortest bonds to their own crystal, and are bonded to the other: 1 Cl of ZnCl₂ (from Zn to Pt)."]}, "run_times": ["structure search with the learned potential PET-MAD and D3 (114 atoms): 340 s on 16 vCPUs (AMD EPYC).", "r²SCAN+rVV10 potentials and edges of a bulk crystal in our DFT code, 2 runs (6 to 12 atoms): 5 to 7 s each on 16 vCPUs (AMD EPYC).", "HSE06 band edges of a bulk crystal in our DFT code, 2 runs (6 to 12 atoms): 6 to 11 s each on 16 vCPUs (AMD EPYC).", "r²SCAN+rVV10 relaxation of a slab in our DFT code, 5 runs (30 to 114 atoms): 26 to 444 s each on 16 vCPUs (AMD EPYC, Intel Xeon).", "r²SCAN+rVV10 single point of a slab in our DFT code, 5 runs (30 to 114 atoms): 26 to 278 s each on 16 vCPUs (AMD EPYC, Intel Xeon)."]}